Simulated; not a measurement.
{"formula": "TlYP2S6", "space_group": "P2_1", "property": "orbital make-up of the electronic states", "method": {"name": "r²SCAN, with Löwdin's projections of the states", "program": "our DFT code", "known_error": "In our tests on 61 crystals, our DFT code and VASP agreed within 0.05 eV on a centre and 1 point on a share nine times in ten, but another choice of orbitals often changes a share by 10 to 60% of itself, and typically moves a centre by 0.1 eV, or by 0.3 for an early metal's d and 0.7 for a metal's p."}, "notes": ["Our DFT code projects the states on free atoms' orbitals, made orthogonal by Löwdin's method, and our own script averages over energy, so counts and shares are approximate.", "A shell's centre is the mean energy of the middle 80% of its filled states, over all its element's atoms, and its marks are the means around their 10% and 90% points. Its count includes its share of the bonds, so a formally empty shell has one too.", "Energies are from the valence-band top, and states are counted down to −17 eV. A shell may have gaps between its marks, so its centre is a mean and needn't be a level. Weight in a distant band can pull a mark far out, and the centre too.", "The shares of the highest filled and the lowest empty state are means over any states that are degenerate with them. Those within 0.3 eV can differ, since a flatter band nearby can outweigh that state.", "The rest of the states lies in shells that aren't named, such as most elements' outer s, or in no orbital, as between the atoms. Most metals' empty p shells aren't projected on, so their neighbours' counts and shares take in part of that weight.", "The d shell of Y is wide enough to take in part of the neighbours' states, so its weight in the filled states can be too high.", "These states are calculated without spin–orbit coupling, which would split Tl 6p.", "The remaining notes are on the crystal's structure and ground state.", "The gap in r²SCAN is typically 20 to 30% too narrow, by our tests."], "values": {"filled_shells": {"Tl 6s": {"electrons_per_atom": 2.0, "centre_eV": -3.66, "lower_mark_eV": -5.4, "upper_mark_eV": -0.5}, "Tl 6p": {"electrons_per_atom": 0.8, "centre_eV": null, "lower_mark_eV": null, "upper_mark_eV": -1.0}, "Y 4d": {"electrons_per_atom": 1.7, "centre_eV": null, "lower_mark_eV": null, "upper_mark_eV": -1.0}, "P 3p": {"electrons_per_atom": 2.9, "centre_eV": null, "lower_mark_eV": null, "upper_mark_eV": -2.8}, "S 3p": {"electrons_per_atom": 4.6, "centre_eV": -2.49, "lower_mark_eV": -5.9, "upper_mark_eV": -0.7}}, "shares_within_0.3_eV_of_the_valence_band_top_percent": {"S 3p": 76, "Tl 6s": 15, "P 3p": 3, "Y 4d": 1, "Tl 6p": 1, "the rest": 5}, "shares_within_0.3_eV_of_the_conduction_band_bottom_percent": {"Y 4d": 48, "S 3p": 19, "P 3p": 9, "Tl 6p": 5, "the rest": 19}, "shares_of_the_highest_filled_state_percent": {"S 3p": 69, "Tl 6s": 22, "P 3p": 2, "Tl 6p": 1, "Y 4d": 1, "the rest": 5}, "shares_of_the_lowest_empty_state_percent": {"Y 4d": 48, "S 3p": 17, "P 3p": 10, "Tl 6p": 5, "the rest": 20}}, "structure": {"cell": {"a": 6.5, "b": 7.318, "c": 10.138, "beta": 92.95}, "sites": [["Tl", "2a", 0.1872, 0, 0.4992], ["Y", "2a", 0.2851, 0.774, 0.9984], ["P", "2a", 0.1714, 0.2861, 0.8314], ["P", "2a", 0.3021, 0.5123, 0.7141], ["S", "2a", 0.099, 0.6989, 0.2485], ["S", "2a", 0.098, 0.7149, 0.7369], ["S", "2a", 0.1269, 0.4059, 0.011], ["S", "2a", 0.3374, 0.4261, 0.5319], ["S", "2a", 0.4008, 0.093, 0.8391], ["S", "2a", 0.4435, 0.0801, 0.1663]], "relaxed_in": "r²SCAN", "starting_structure": "a guess, made by putting other elements into another crystal's structure, and relaxing or resizing it with learned potentials"}, "ground_state": {"method": "r²SCAN", "program": "our DFT code", "energy_above_hull_meV_per_atom": 0, "magnetic_order": "none"}, "notes_on_the_results": {"notes": ["Part of Tl 6p lies far down, among the s bands, which pull its lower mark down to −13.6 eV, and can pull its centre too, which comes out at −3.89 eV, so neither is given as a value.", "Part of Y 4d lies far down, among the s bands, which pull its lower mark down to −11.9 eV, and can pull its centre too, which comes out at −3.49 eV, so neither is given as a value.", "Part of P 3p lies far down, among the s bands, which pull its lower mark down to −13.1 eV, and can pull its centre too, which comes out at −7.22 eV, so neither is given as a value."]}, "run_times": {"this_property": ["Our DFT code, r²SCAN single point with density of states (20 atoms, 48 k-points, 432-point k-mesh for the density of states): 2.6 min on 16 vCPUs (Intel Xeon)."]}}